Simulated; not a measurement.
{"formula": "Ba3MgPtO6", "space_group": "R-3c", "property": "Bader charges", "method": {"name": "r²SCAN, with Bader's analysis of the density", "program": "our DFT code", "known_error": "In our tests on over 100 crystals, our DFT code's and VASP's mean charges of an element differed by 0.01 e in the median, and by about 0.3 e at most, in perchlorates, where our DFT code's match a calculation with all the electrons."}, "notes": ["A Bader charge is not an oxidation state: in a salt it's usually smaller, and in an alloy it also counts how the atoms share the space.", "Our own script averages the atoms' charges, and gives any maximum of the density on a bond between two like atoms of a non-metal or metalloid to those atoms.", "The values leave out spin–orbit coupling.", "The remaining notes are on the crystal's structure and ground state.", "In our tests on compounds of Rh, Ir, Pd, Pt or Au with oxygen or a halogen, the gap in r²SCAN was typically 30 to 50% narrower than HSE06's, which may itself be too wide.", "With spin–orbit coupling a gap in r²SCAN is usually too narrow, so it needn't be nearer the real one than the gap without."], "structure": {"cell": {"a": 10.156, "c": 11.356}, "sites": [["Ba", "18e", 0.3633, 0, 0.25], ["Mg", "6a", 0, 0, 0.25], ["Pt", "6b", 0, 0, 0], ["O", "36f", 0.0172, 0.1619, 0.3836]], "relaxed_in": "r²SCAN", "starting_structure": "a guess, made by putting other elements into another crystal's structure, and relaxing or resizing it with learned potentials"}, "values": {"mean_charges_e": {"Ba": 1.54, "Mg": 1.74, "Pt": 1.42, "O": -1.3}, "mean_basin_volumes_Å3": {"Ba": 22.6, "Mg": 5.2, "Pt": 12.3, "O": 14.0}}, "ground_state": {"method": "r²SCAN", "program": "our DFT code", "energy_above_hull_meV_per_atom": 0, "magnetic_order": "none"}, "run_times": {"this_property": ["Our DFT code, r²SCAN single point with Bader charges (22 atoms, 128 k-points): 26 s on 4 vCPUs (AMD EPYC)."]}}